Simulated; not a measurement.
{"material": "R-3m KPrS₂(0001) on R3m MoS₂(0001)", "family": "junctions of semiconductors and insulators", "design": {"substrate": "MoS2 R3m", "film": "KPrS2", "fit": 1}, "method": "One abrupt interface between two stoichiometric slabs in vacuum, at 0 K, with the film strained to the substrate. Indices are on the axes of each space group's standard setting. Each crystal was relaxed beforehand in r²SCAN+rVV10 in VASP. The learned potential PET-MAD ranked its faces and endings, and with D3 chose the arrangement, and but for magnetic metals and some other magnets set the film's thinning and inner displacements and each slab's far face, which DFT holds as they are. r²SCAN+rVV10 in our DFT code (PAW, 480 eV, dipole correction) relaxed up to 6 Å on each side of the interface, and the same atoms of each slab alone, for up to three pairs of endings. The values are those of the pair with the highest work of separation less the cost of its two cuts, which is the potential's less what the bare slabs gain in DFT. Band edges are those of the unstrained bulk crystals in HSE06, plus any spin–orbit shift from r²SCAN in VASP, lined up by the atoms' potentials in each slab's middle, and followed to the interface along any field there.", "check_against_measurements": {"summary": "The valence offsets were compared with published measurements on 103 pairs, whatever face was measured, and the conduction offsets on 40, many of them derived from measured gaps. They were 0.91 and 0.93 eV off (root mean square). Half of the valence offsets were within 0.38 eV, but 19 missed by over 1 eV, and the worst by 3.9 eV. Sorted afterwards, those with a face that is said to be made neutral by a partly filled plane, or with a warning of a field, did no better than predicting no change, and those with a gap of over 6 eV were about 1.2 eV off. The work and the dipole are unchecked. About a fifth of the library was added after this comparison: most of its magnets, ordered alloys and semimetals, every crystal of over 24 atoms, and those with Pr, Nd or a noble gas.", "properties": {"valence offset": {"bar": "missed, with a mean error in a change of 0.92 eV, against a bar of 0.35 and 1.76 for predicting no change", "least_change_taken_as_resolved": "0.95 eV"}, "conduction offset": {"bar": "missed, with a mean error in a change of 0.70 eV, against a bar of 0.35 and 1.42 for predicting no change", "least_change_taken_as_resolved": "0.95 eV"}}}, "known_limit": "Our DFT code often warns that a k-mesh, which is shifted off Γ, lacks the crystal's symmetry. For 107 bulk crystals with that warning, the HSE06 gaps were within 0.1 eV of VASP's. Its effect on the slabs is untested.", "warnings": ["The 4f electrons of Pr are held in the core, as for a trivalent atom, by pslibrary's PAW files with an added f projector that was set by agreement with VASP.", "In real KPrS₂, 4f levels can lie inside this gap, which may then be narrower, and neither code has them.", "Nothing tests how far the two crystals would react in time, or whether this interface could be grown. Other faces, endings or oxygen contents can give very different values."], "caution": "Some of these results are doubtful; see the notes after them.", "substrate": {"formula": "MoS2", "space_group": "R3m", "lattice_lengths_A": [3.178, 3.178, 18.608], "face": "(0001)", "cells_in_the_ending": 1, "outer_planes_before_relaxing": "S, Mo at 1.6 Å", "on_the_relaxed_bare_face": "each element's outermost atom lies at a depth of 0.0 Å for S and 1.6 Å for Mo", "hse06_gap_eV": 1.41, "r2scan_rvv10_gap_without_spin_orbit_coupling_eV": 1.02, "spin_orbit_coupling_included": true, "bare_ionisation_energy_eV": 5.74, "bare_electron_affinity_eV": 4.33}, "film": {"formula": "KPrS2", "space_group": "R-3m", "lattice_lengths_A": [4.207, 4.207, 21.896], "face": "(0001)", "cells_in_the_ending": 2, "outer_planes_before_relaxing": "K, S₂ at 2.1 Å", "on_the_relaxed_bare_face": "each element's outermost atom lies at a depth of 0.0 Å for K, 1.7 Å for S and 3.3 Å for Pr", "note": "The lattice lengths are the unstrained crystal's, and the bare levels the strained film's.", "hse06_gap_eV": 3.08, "r2scan_rvv10_gap_without_spin_orbit_coupling_eV": 2.54, "spin_orbit_coupling_included": true, "bare_ionisation_energy_eV": 2.83, "bare_electron_affinity_eV": -0.24}, "fit": "4 cells of KPrS₂(0001) on 7 of MoS₂(0001), with [11-20] along [41-50], in 61.2 Å² and 132 atoms; the film is strained by −0.1% and −0.1% in the plane and +0.1% along its normal", "values": {"valence_offset_eV": 0.82, "conduction_offset_eV": 2.49, "work_of_separation_J_per_m2": 0.25, "shortest_distance_across_A": 3.28, "interface_dipole_eV": -2.08, "alignment": "staggered (type II), with the lower conduction edge in MoS₂ and the higher valence edge in KPrS₂"}, "standard_errors": {}, "definitions": {"valence_offset_eV": "The film's valence edge less the substrate's.", "conduction_offset_eV": "The film's conduction edge less the substrate's.", "work_of_separation_J_per_m2": "The energy to part the interface into two relaxed slabs, with the film still strained.", "shortest_distance_across_A": "The shortest distance between an atom of the substrate and one of the film.", "interface_dipole_eV": "How far joining raises the film's levels against the substrate's, from where a common vacuum level puts them."}, "search": ["the learned potential PET-MAD, with D3's dispersion, relaxed 32 placings, and has a work of separation of 0.52 J/m² for this one", "MoS₂ ends, before relaxing and in one cell of its face, in S, Mo at 1.6 Å", "KPrS₂(0001) is made neutral by a partly filled outer plane, and ends, before relaxing and in 2 cells of its face, in K, S₂ at 2.1 Å", "the potential has no spin, and was given La in place of Pr"], "other_endings": [], "bonding": "shortest distance across 3.28 Å (K–S, the film's atom first); contacts within 1.17 times their covalent radii and 0.7 Å of both atoms' shortest: K–S 6.5 per nm² at 3.28–3.32 Å", "structure": {"cell_A": [[-1.589, 8.256, 0.0], [-6.355, -5.504, 0.0], [0.0, 0.0, 60.48]], "symbols": "S Mo S S Mo S S Mo S S Mo S S Mo S S Mo S S Mo S S Mo S S Mo S S Mo S S Mo S S Mo S S Mo S S Mo S S Mo S S Mo S S Mo S S Mo S S Mo S S Mo S S Mo S S Mo S S Mo S S Mo S S Mo S S Mo S S Mo S S Mo S K S S Pr Pr S S K K S S Pr Pr S S K K S S Pr Pr S S K K S S Pr Pr S S K K S S Pr Pr S S K K S S Pr Pr S S K", "substrate_atoms": 84, "positions_from_the_learned_potential_A": [[-3.18, -1.83, 7.33], [-3.18, 0.01, 8.88], [-3.18, -1.82, 10.44], [-4.77, -2.75, 13.47], [-4.77, -0.92, 15.03], [-4.77, -2.75, 16.58], [-4.77, -0.92, 19.68], [-3.18, -1.83, 21.23], [-4.77, -0.92, 22.79], [-3.17, -1.84, 25.81], [-3.18, -0.01, 27.37], [-3.17, -1.84, 28.92], [-4.77, 0.93, 7.33], [-4.77, 2.76, 8.88], [-4.77, 0.93, 10.44], [-6.36, 0.0, 13.47], [-6.36, 1.83, 15.03], [-6.36, 0.0, 16.58], [-6.36, 1.83, 19.68], [-4.77, 0.92, 21.23], [-6.36, 1.83, 22.79], [-4.76, 0.91, 25.82], [-4.76, 2.75, 27.37], [-4.76, 0.91, 28.93], [-1.59, 0.93, 7.33], [-1.59, 2.76, 8.88], [-1.59, 0.93, 10.44], [-3.18, 0.0, 13.47], [-3.18, 1.83, 15.03], [-3.18, 0.0, 16.58], [-3.18, 1.83, 19.68], [-1.59, 0.92, 21.23], [-3.18, 1.83, 22.79], [-1.59, 0.91, 25.82], [-1.58, 2.75, 27.37], [-1.59, 0.9, 28.92], [-3.18, 3.68, 7.33], [-3.18, 5.51, 8.88], [-3.18, 3.68, 10.44], [-4.77, 2.75, 13.47], [-4.77, 4.59, 15.03], [-4.77, 2.75, 16.58], [-4.77, 4.59, 19.68], [-3.18, 3.67, 21.23], [-4.77, 4.59, 22.79], [-3.17, 3.67, 25.82], [-3.17, 5.51, 27.37], [-3.16, 3.67, 28.92], [-6.36, 3.68, 7.33], [-4.77, -2.74, 8.88], [-6.36, 3.68, 10.44], [-0.0, 0.0, 13.47], [-6.36, -3.67, 15.03], [-7.94, 2.75, 16.58], [-6.36, -3.67, 19.68], [-6.36, 3.67, 21.23], [-6.36, -3.67, 22.79], [-6.35, 3.67, 25.81], [-4.76, -2.75, 27.36], [-6.36, 3.67, 28.91], [-6.36, -1.83, 7.33], [-6.36, 0.01, 8.88], [-6.36, -1.82, 10.44], [-1.59, 2.75, 13.47], [-1.59, 4.59, 15.03], [-1.59, 2.75, 16.58], [-1.59, 4.59, 19.68], [-6.36, -1.83, 21.23], [-1.59, 4.59, 22.79], [-6.35, -1.83, 25.81], [-6.35, 0.01, 27.37], [-6.34, -1.83, 28.91], [-1.59, 6.43, 7.33], [-0.0, 0.01, 8.88], [-1.59, 6.43, 10.44], [-3.18, 5.5, 13.47], [-1.59, -0.92, 15.03], [-3.18, 5.5, 16.58], [-1.59, -0.92, 19.68], [-1.59, 6.42, 21.23], [-1.59, -0.92, 22.79], [-1.58, 6.42, 25.81], [-1.59, 8.24, 27.37], [-1.58, 6.42, 28.92], [-4.8, 3.78, 53.15], [-7.18, 3.32, 51.39], [-4.02, 6.02, 51.32], [-5.61, 1.44, 49.83], [-2.42, 4.23, 49.74], [-1.62, 6.53, 48.21], [-4.82, 3.72, 48.21], [-3.22, 1.91, 46.14], [-4.01, 6.04, 46.14], [-5.6, 1.46, 44.04], [-4.81, -2.67, 44.04], [-1.63, 6.5, 42.49], [-4.81, 3.75, 42.49], [-4.01, 6.04, 40.94], [-3.22, 1.91, 40.94], [-5.6, 1.46, 38.83], [-2.42, 4.21, 38.83], [-1.64, 6.47, 36.82], [-4.8, 3.78, 36.84], [-4.0, 6.06, 35.16], [-3.22, 1.9, 35.27], [-2.43, 4.17, 33.68], [-5.59, 1.48, 33.76], [-4.81, 3.7, 31.77], [-0.82, 2.4, 53.15], [-3.21, 1.95, 51.39], [-6.4, -0.86, 51.32], [-1.63, 0.06, 49.83], [-4.8, -2.65, 49.74], [-4.0, -0.35, 48.21], [-0.85, 2.35, 48.21], [-7.19, 3.29, 46.14], [-6.4, -0.84, 46.14], [-1.63, 0.08, 44.04], [-2.42, 4.21, 44.04], [-4.01, -0.38, 42.49], [-0.84, 2.37, 42.49], [-6.4, -0.84, 40.94], [-7.19, 3.29, 40.94], [-1.63, 0.08, 38.83], [-4.81, -2.67, 38.83], [-4.02, -0.41, 36.82], [-0.82, 2.4, 36.84], [-6.39, -0.82, 35.16], [-7.19, 3.27, 35.27], [-4.82, -2.71, 33.67], [-1.62, 0.11, 33.75], [-0.84, 2.33, 31.76]], "relaxed_positions_A": [[-3.18, -1.83, 7.33], [-3.18, 0.01, 8.88], [-3.18, -1.82, 10.44], [-4.77, -2.75, 13.47], [-4.77, -0.92, 15.03], [-4.77, -2.75, 16.58], [-4.77, -0.92, 19.68], [-3.18, -1.83, 21.23], [-4.77, -0.92, 22.79], [-3.17, -1.83, 25.85], [-3.18, -0.0, 27.4], [-3.18, -1.84, 28.96], [-4.77, 0.93, 7.33], [-4.77, 2.76, 8.88], [-4.77, 0.93, 10.44], [-6.36, 0.0, 13.47], [-6.36, 1.83, 15.03], [-6.36, 0.0, 16.58], [-6.36, 1.83, 19.68], [-4.77, 0.92, 21.23], [-6.36, 1.83, 22.79], [-4.77, 0.92, 25.85], [-4.76, 2.75, 27.4], [-4.77, 0.92, 28.96], [-1.59, 0.93, 7.33], [-1.59, 2.76, 8.88], [-1.59, 0.93, 10.44], [-3.18, 0.0, 13.47], [-3.18, 1.83, 15.03], [-3.18, 0.0, 16.58], [-3.18, 1.83, 19.68], [-1.59, 0.92, 21.23], [-3.18, 1.83, 22.79], [-1.59, 0.91, 25.85], [-1.58, 2.75, 27.4], [-1.59, 0.91, 28.95], [-3.18, 3.68, 7.33], [-3.18, 5.51, 8.88], [-3.18, 3.68, 10.44], [-4.77, 2.75, 13.47], [-4.77, 4.59, 15.03], [-4.77, 2.75, 16.58], [-4.77, 4.59, 19.68], [-3.18, 3.67, 21.23], [-4.77, 4.59, 22.79], [-3.18, 3.67, 25.85], [-3.17, 5.51, 27.4], [-3.17, 3.67, 28.95], [-6.36, 3.68, 7.33], [-4.77, -2.74, 8.88], [-6.36, 3.68, 10.44], [0.0, 0.0, 13.47], [-6.36, -3.67, 15.03], [-7.94, 2.75, 16.58], [-6.36, -3.67, 19.68], [-6.36, 3.67, 21.23], [-6.36, -3.67, 22.79], [-6.35, 3.67, 25.85], [-4.76, -2.75, 27.4], [-6.36, 3.67, 28.95], [-6.36, -1.83, 7.33], [-6.36, 0.01, 8.88], [-6.36, -1.82, 10.44], [-1.59, 2.75, 13.47], [-1.59, 4.59, 15.03], [-1.59, 2.75, 16.58], [-1.59, 4.59, 19.68], [-6.36, -1.83, 21.23], [-1.59, 4.59, 22.79], [-6.35, -1.83, 25.85], [-6.36, 0.01, 27.4], [-6.35, -1.83, 28.94], [-1.59, 6.43, 7.33], [-0.0, 0.01, 8.88], [-1.59, 6.43, 10.44], [-3.18, 5.5, 13.47], [-1.59, -0.92, 15.03], [-3.18, 5.5, 16.58], [-1.59, -0.92, 19.68], [-1.59, 6.42, 21.23], [-1.59, -0.92, 22.79], [-1.59, 6.42, 25.84], [-1.59, 8.25, 27.4], [-1.59, 6.42, 28.96], [-4.79, 3.77, 53.19], [-7.17, 3.32, 51.43], [-4.02, 6.02, 51.36], [-5.6, 1.44, 49.87], [-2.41, 4.22, 49.78], [-1.62, 6.53, 48.25], [-4.81, 3.72, 48.25], [-3.21, 1.91, 46.18], [-4.01, 6.04, 46.18], [-5.6, 1.45, 44.07], [-4.8, -2.67, 44.07], [-1.63, 6.5, 42.53], [-4.8, 3.75, 42.53], [-4.01, 6.04, 40.98], [-3.21, 1.91, 40.98], [-5.6, 1.45, 38.87], [-2.42, 4.2, 38.87], [-1.63, 6.47, 36.77], [-4.8, 3.77, 36.8], [-4.0, 6.06, 35.17], [-3.22, 1.89, 35.26], [-2.43, 4.17, 33.67], [-5.59, 1.48, 33.72], [-4.81, 3.71, 31.84], [-0.82, 2.4, 53.19], [-3.2, 1.94, 51.43], [-6.4, -0.86, 51.36], [-1.63, 0.06, 49.87], [-4.8, -2.66, 49.78], [-4.0, -0.35, 48.25], [-0.84, 2.34, 48.25], [-7.19, 3.29, 46.18], [-6.39, -0.84, 46.18], [-1.63, 0.08, 44.07], [-2.42, 4.2, 44.07], [-4.01, -0.38, 42.53], [-0.83, 2.37, 42.53], [-6.39, -0.84, 40.98], [-7.19, 3.29, 40.98], [-1.63, 0.08, 38.87], [-4.8, -2.67, 38.87], [-4.02, -0.41, 36.78], [-0.82, 2.39, 36.8], [-6.38, -0.82, 35.17], [-7.19, 3.27, 35.26], [-4.82, -2.71, 33.66], [-1.62, 0.11, 33.72], [-0.85, 2.34, 31.83]], "largest_force_eV_per_A": 0.013}, "notes_on_the_results": {"warnings": ["KPrS₂'s bare levels, and so the dipole, are those of its partly filled plane, and may be far from a real surface's. So may the line-up, where the crystals hardly bond.", "The joined cell has next to no gap in r²SCAN, so the offsets depend on how the states there are filled."]}, "run_times": ["structure search with the learned potential PET-MAD and D3 (132 atoms): 141 s on 16 vCPUs (AMD EPYC).", "r²SCAN+rVV10 potentials and edges of a bulk crystal in our DFT code, 2 runs (3 to 4 atoms): 5 to 9 s each on 16 vCPUs (AMD EPYC).", "HSE06 band edges of a bulk crystal in our DFT code (3 atoms): 17 s on 16 vCPUs (AMD EPYC).", "HSE06 band edges of a bulk crystal in our DFT code (4 atoms): 12 s on 16 vCPUs (AMD EPYC).", "r²SCAN+rVV10 relaxation of a slab in our DFT code, 3 runs (48 to 132 atoms): 25 to 596 s each on 16 vCPUs (AMD EPYC, Intel Xeon).", "r²SCAN+rVV10 single point of a slab in our DFT code, 3 runs (48 to 132 atoms): 58 to 580 s each on 16 vCPUs (AMD EPYC, Intel Xeon)."]}